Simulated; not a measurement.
{"formula": "HfVAl6", "space_group": "P4/mmm", "property": "orbital make-up of the electronic states", "method": {"name": "r²SCAN, with Löwdin's projections of the states", "program": "our DFT code", "known_error": "In our tests on 61 crystals, our DFT code and VASP agreed within 0.05 eV on a centre and 1 point on a share nine times in ten, but another choice of orbitals often changes a share by 10 to 60% of itself, and typically moves a centre by 0.1 eV, or by 0.3 for an early metal's d and 0.7 for a metal's p."}, "notes": ["Our DFT code projects the states on free atoms' orbitals, made orthogonal by Löwdin's method, and our own script averages over energy, so counts and shares are approximate.", "A shell's centre is the mean energy of the middle 80% of its filled states, over all its element's atoms, and its marks are the means around their 10% and 90% points. Its count includes its share of the bonds, so a formally empty shell has one too.", "Energies are from the Fermi level, and states are counted down to −17 eV. A shell may have gaps between its marks, so its centre is a mean and needn't be a level. Weight in a distant band can pull a mark far out, and the centre too.", "Densities of states are of both spins, and are converged to about 5%, except beside narrow peaks and in dips. Those at the Fermi level are averaged over about 0.1 eV, so beside a steep edge they take in its tail.", "The rest of the states lies in shells that aren't named, such as most elements' outer s, or in no orbital, as between the atoms. Most metals' empty p shells aren't projected on, so their neighbours' counts and shares take in part of that weight.", "These states are calculated without spin–orbit coupling, which would split Hf 5d."], "caution": "The crystal's structure or ground state is in some doubt; see the notes after the results.", "structure": {"cell": {"a": 3.835, "c": 8.558}, "sites": [["Hf", "1a", 0, 0, 0], ["V", "1d", 0.5, 0.5, 0.5], ["Al", "1b", 0, 0, 0.5], ["Al", "1c", 0.5, 0.5, 0], ["Al", "4i", 0, 0.5, 0.261]], "relaxed_in": "r²SCAN", "starting_structure": "a guess, made by putting other elements into a structure that a learned potential had relaxed, and scaling its cell"}, "values": {"filled_shells": {"Hf 5d": {"electrons_per_atom": 3.6, "centre_eV": -2.19, "lower_mark_eV": -5.7, "upper_mark_eV": -0.5}, "V 3d": {"electrons_per_atom": 4.1, "centre_eV": -1.43, "lower_mark_eV": -3.9, "upper_mark_eV": -0.3}, "Al 3p": {"electrons_per_atom": 2.1, "centre_eV": -3.75, "lower_mark_eV": -8.0, "upper_mark_eV": -1.1}}, "states_at_the_fermi_level_per_eV_per_atom": 0.26, "mean_states_per_eV_per_atom_in_ranges_from_the_fermi_level": {"−1.5 to 0 eV": 0.56, "−0.3 to 0 eV": 0.31, "0 to 0.3 eV": 0.23, "0 to 1.5 eV": 0.42}, "shares_at_the_fermi_level_percent": {"V 3d": 47, "Hf 5d": 26, "Al 3p": 22, "the rest": 6}, "states_at_the_fermi_level_per_eV_per_atom_of_its_element": {"Hf 5d": 0.53, "V 3d": 0.96, "Al 3p": 0.074}}, "ground_state": {"method": "r²SCAN", "program": "our DFT code", "energy_above_hull_meV_per_atom": 23, "magnetic_order": "ferromagnetic", "kind_of_order_is_decided_in_this_method": false}, "notes_on_the_results": {"notes": ["Within 1.5 eV of the Fermi level the density of states, per eV and atom and averaged over about 0.1 eV, is highest (0.89) at +1.10 eV. Within 1.5 eV of the Fermi level it is lowest (0.22) at +0.60 eV.", "The remaining notes are on the crystal's structure and ground state.", "The magnetic order is undecided, since the lowest states are too close to rank with confidence. DFT often gives a metal weak moments that the real one lacks, so this one's may not be real."]}, "run_times": {"this_property": ["Our DFT code, r²SCAN single point with density of states, 2 runs (8 atoms, 2,312-point k-mesh for the density of states, spin-polarised): 19 s (324 k-points) and 41 s (1,372 k-points) on 16 vCPUs (AMD EPYC)."]}}